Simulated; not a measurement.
{"material": "I4/mmm VNi₃(101) on Fd-3m La₂Zr₂O₇(110)", "family": "metals on semiconductors and insulators", "design": {"substrate": "La2Zr2O7", "film": "VNi3", "fit": 1}, "method": "One abrupt interface between two stoichiometric slabs in vacuum, at 0 K, with the film strained to the substrate. Indices are on the axes of each space group's standard setting. Each crystal was relaxed beforehand in r²SCAN+rVV10 in VASP. The learned potential PET-MAD ranked its faces and endings, and with D3 chose the arrangement, and but for magnetic metals and some other magnets set the film's thinning and inner displacements and each slab's far face, which DFT holds as they are. r²SCAN+rVV10 in our DFT code (PAW, 480 eV, dipole correction) relaxed up to 6 Å on each side of the interface, and the same atoms of each slab alone, for up to three pairs of endings. The values are those of the pair with the highest work of separation less the cost of its two cuts, which is the potential's less what the bare slabs gain in DFT. Band edges are those of the unstrained bulk crystals in HSE06, plus any spin–orbit shift from r²SCAN in VASP, lined up by the atoms' potentials in each slab's middle, and followed to the interface along any field there.", "check_against_measurements": {"summary": "The barriers were compared with published measurements on 249 pairs, whatever face was measured and with a pair's two barriers related by its measured gap, and were 0.45 eV off for electrons and 0.53 for holes (root mean square), with the largest misses on wide gaps. Their differences between two substrates under one metal beat predicting none, though for electrons only narrowly without the gaps of over 5 eV, but those between two metals on one substrate didn't: they were 0.44 eV off against 0.38, though 70% of those measured at 0.2 eV or more had the right sign. The works were compared with those of 62 pairs, mostly from liquid drops on ceramics or glass and then raised by 28% (the median by which the solid metals' calculated surface energies exceed their liquids' measured surface tensions), and were 0.76 J/m² too high on average, most of all on nitrides, SiC and diamond, and their differences were worse than predicting none (1.04 against 0.54 J/m²). The dipole is unchecked. Where two metals' barriers were calculated to differ by 0.65 eV or more, the measured difference was typically a third of that, so a ranking of metals is the calculation's, and may not hold in real contacts. The 25 electron barriers that were calculated at 0.6 eV or less, with 1.5 eV or more for holes, were 0.5 eV too low on average. About a fifth of the library was added after this comparison: most of its magnets, ordered alloys and semimetals, every crystal of over 24 atoms, and those with Pr, Nd or a noble gas. Eleven electron barriers with those metals, seven of them Cr's, were then 0.77 eV off, or 0.43 without Cr on BN, which was 2.2 eV too low. Three more were stopped unfinished.", "properties": {"electron barrier": {"bar": "missed, with an error in a change of substrate of 0.63 eV, against a bar of 0.40 and 1.31 for predicting no change", "least_change_taken_as_resolved": "0.65 eV"}, "hole barrier": {"bar": "missed, with an error in a change of substrate of 0.80 eV, against a bar of 0.40 and 1.71 for predicting no change", "least_change_taken_as_resolved": "0.8 eV"}}, "failed": {"a barrier's change between two metals on one substrate": "an error of 0.44 eV, against a bar of 0.40 and 0.38 for predicting no change", "work of separation": "an error in a change of 1.04 J/m², against a bar of 0.45 and 0.54 for predicting no change"}}, "known_limit": "Against measurements of liquid metals on crystals with a gap, this method's works of separation did worse than predicting no change. They are those of ideal, clean faces, and can be many times the measured ones, above all on diamond, SiC and nitrides. Our DFT code often warns that a k-mesh, which is shifted off Γ, lacks the crystal's symmetry. For 107 bulk crystals with that warning, the HSE06 gaps were within 0.1 eV of VASP's. Its effect on the slabs is untested.", "warnings": ["Nothing tests how far the two crystals would react in time, or whether this interface could be grown. Other faces, endings or oxygen contents can give very different values."], "caution": "Some of these results are doubtful; see the notes after them.", "substrate": {"formula": "La2Zr2O7", "space_group": "Fd-3m", "lattice_lengths_A": [10.784, 10.784, 10.784], "face": "(110)", "cells_in_the_ending": 1, "outer_planes_before_relaxing": "O₂, LaZr at 0.3 Å, O₂ at 0.7 Å, La₂Zr₂O₆ at 2.2 Å (the cut goes through a plane of O₄, and leaves it partly filled, with O₂)", "on_the_relaxed_bare_face": "each element's outermost atom lies at a depth of 0.0 Å for O, 0.2 Å for La and 0.3 Å for Zr", "hse06_gap_eV": 5.55, "r2scan_rvv10_gap_without_spin_orbit_coupling_eV": 4.49, "spin_orbit_coupling_included": true, "bare_ionisation_energy_eV": 6.65, "bare_electron_affinity_eV": 1.1}, "film": {"formula": "VNi3", "space_group": "I4/mmm", "lattice_lengths_A": [3.484, 3.484, 7.109], "face": "(101)", "cells_in_the_ending": 1, "outer_planes_before_relaxing": "V, Ni at 0.8 Å, Ni at 1.6 Å, Ni at 2.3 Å", "on_the_relaxed_bare_face": "each element's outermost atom lies at a depth of 0.0 Å for V and 0.6 Å for Ni", "note": "The lattice lengths are the unstrained crystal's, and the bare levels the strained film's.", "bare_work_function_eV": 3.58}, "fit": "6 cells of VNi₃(101) on 1 of La₂Zr₂O₇(110), with [10-1] along [1-10], in 82.2 Å² and 206 atoms; the film is strained by +3.2% and −3.7% in the plane and −0.2% along its normal", "values": {"electron_barrier_eV": 1.3, "hole_barrier_eV": 4.25, "work_of_separation_J_per_m2": 1.64, "shortest_distance_across_A": 1.83, "interface_dipole_eV": 1.18}, "standard_errors": {}, "definitions": {"electron_barrier_eV": "The substrate's conduction edge less the Fermi level.", "hole_barrier_eV": "The Fermi level less the substrate's valence edge.", "work_of_separation_J_per_m2": "The energy to part the interface into two relaxed slabs, with the film still strained.", "shortest_distance_across_A": "The shortest distance between an atom of the substrate and one of the film.", "interface_dipole_eV": "How far joining raises the film's levels against the substrate's, from where a common vacuum level puts them."}, "search": ["the learned potential PET-MAD, with D3's dispersion, relaxed 30 placings of 3 pairs of endings, and has a work of separation of 1.67 J/m² for this one", "La₂Zr₂O₇ ends, before relaxing and in one cell of its face, in O₂, LaZr at 0.3 Å, O₂ at 0.7 Å, La₂Zr₂O₆ at 2.2 Å (the cut goes through a plane of O₄, and leaves it partly filled, with O₂)", "VNi₃ ends, before relaxing and in one cell of its face, in V, Ni at 0.8 Å, Ni at 1.6 Å, Ni at 2.3 Å"], "other_endings": ["in the same DFT with VNi₃ ending in Ni, V at 0.8 Å, Ni at 1.6 Å, Ni at 2.3 Å, which ranks 0.11 J/m² behind: electron barrier 1.87 eV, hole barrier 3.67 eV, dipole +1.78 eV and work of separation 1.48 J/m², with a bare work function of 4.75 eV for VNi₃ and Ni–O nearest across (its joined cell's furthest atom, of O, moved 0.86 Å)", "in the same DFT with VNi₃ ending in Ni, Ni at 0.8 Å, V at 1.6 Å, Ni at 2.3 Å, which ranks 0.26 J/m² behind: electron barrier 2.09 eV, hole barrier 3.46 eV, dipole +1.51 eV and work of separation 1.32 J/m², with a bare work function of 4.70 eV for VNi₃ and Ni–O nearest across (its joined cell's furthest atom, of Ni, moved 0.46 Å)"], "bonding": "shortest distance across 1.83 Å (V–O, the film's atom first); contacts within 1.17 times their covalent radii and 0.7 Å of both atoms' shortest: V–O 4.9 per nm² at 1.83–1.98 Å, Ni–Zr 3.6 per nm² at 2.90–3.18 Å, Ni–La 3.6 per nm² at 2.92–3.59 Å", "structure": {"cell_A": [[7.625, 0.0, 0.0], [0.0, 10.784, 0.0], [0.0, 0.0, 46.08]], "symbols": "O O La Zr O O La La Zr Zr O O O O O O O O O O La La Zr Zr O O O O La La Zr Zr O O O O O O O O O O La La Zr Zr O O O O La La Zr Zr O O O O O O O O O O La La Zr Zr O O O O La La Zr Zr O O O O O O O O O O La La Zr Zr O O O O La La Zr Zr O O O O O O O O La Zr O O Ni Ni Ni V Ni Ni Ni V Ni Ni Ni V Ni Ni Ni V Ni Ni Ni V Ni Ni Ni V Ni Ni Ni V Ni Ni Ni V Ni Ni Ni V Ni Ni Ni V Ni Ni Ni V Ni Ni Ni V Ni Ni Ni V Ni Ni Ni V Ni Ni Ni V Ni Ni Ni V Ni Ni Ni V Ni Ni Ni V Ni Ni Ni V Ni Ni Ni V Ni Ni Ni V Ni Ni Ni V Ni Ni Ni V Ni Ni Ni V", "substrate_atoms": 110, "positions_from_the_learned_potential_A": [[5.93, 8.13, 6.81], [1.7, 8.14, 6.81], [3.81, 9.62, 7.04], [7.62, 9.26, 7.13], [1.49, 0.01, 7.36], [6.13, 0.01, 7.36], [1.93, 6.74, 8.81], [5.7, 6.74, 8.81], [1.81, 1.2, 8.98], [5.82, 1.2, 8.98], [3.81, 8.34, 8.85], [0.0, 5.55, 8.96], [0.0, 2.13, 8.9], [3.81, 0.68, 8.68], [0.0, 8.57, 8.97], [3.81, 5.23, 8.89], [1.6, 10.75, 10.5], [2.25, 2.71, 10.35], [5.37, 2.71, 10.35], [6.03, 10.75, 10.5], [7.62, 4.05, 10.65], [3.81, 9.31, 10.89], [7.62, 9.36, 10.88], [3.81, 4.12, 10.66], [6.03, 8.11, 11.14], [5.38, 5.39, 11.17], [2.24, 5.39, 11.16], [1.6, 8.11, 11.14], [5.72, 1.35, 12.7], [1.91, 1.35, 12.7], [5.72, 6.74, 12.7], [1.91, 6.74, 12.7], [0.0, 2.7, 12.7], [3.81, 0.0, 12.7], [3.81, 7.63, 12.7], [0.0, 5.85, 12.7], [3.81, 3.16, 12.7], [0.0, 10.32, 12.7], [5.39, 5.39, 14.28], [6.05, 8.09, 14.28], [1.58, 8.09, 14.28], [2.23, 5.39, 14.28], [3.81, 9.44, 14.6], [0.0, 4.04, 14.6], [3.81, 4.04, 14.6], [0.0, 9.44, 14.6], [2.23, 2.7, 14.93], [1.58, 0.0, 14.93], [6.05, 0.0, 14.93], [5.39, 2.7, 14.93], [1.91, 6.74, 16.51], [5.72, 6.74, 16.51], [1.91, 1.35, 16.51], [5.72, 1.35, 16.51], [3.81, 8.09, 16.51], [0.0, 5.39, 16.51], [0.0, 2.23, 16.51], [3.81, 0.46, 16.51], [0.0, 8.55, 16.51], [3.81, 4.93, 16.51], [1.58, 0.0, 18.09], [2.23, 2.7, 18.09], [5.39, 2.7, 18.09], [6.05, 0.0, 18.09], [0.0, 4.04, 18.42], [3.81, 9.44, 18.42], [0.0, 9.44, 18.42], [3.81, 4.04, 18.42], [6.05, 8.09, 18.74], [5.39, 5.39, 18.74], [2.23, 5.39, 18.74], [1.58, 8.09, 18.74], [5.72, 1.35, 20.32], [1.91, 1.35, 20.32], [5.72, 6.74, 20.32], [1.91, 6.74, 20.32], [0.0, 2.7, 20.32], [3.81, 0.0, 20.32], [3.81, 7.63, 20.32], [0.0, 5.85, 20.32], [3.81, 3.16, 20.32], [0.0, 10.32, 20.32], [5.4, 5.38, 21.86], [6.04, 8.08, 21.95], [1.58, 8.1, 21.89], [2.22, 5.34, 21.84], [3.82, 9.36, 22.17], [7.61, 4.09, 22.3], [3.82, 4.13, 22.31], [7.61, 9.36, 22.23], [2.28, 2.7, 22.76], [1.56, 10.77, 22.54], [6.06, 10.76, 22.61], [5.39, 2.76, 22.66], [1.98, 6.68, 24.0], [5.69, 6.75, 24.19], [1.81, 1.21, 24.03], [5.76, 1.36, 24.02], [3.83, 8.26, 24.14], [7.6, 5.54, 24.02], [0.01, 2.1, 24.15], [3.78, 0.59, 24.09], [0.09, 8.66, 24.19], [3.86, 5.2, 24.07], [1.56, 10.68, 25.89], [5.65, 0.92, 26.02], [3.92, 9.83, 25.94], [0.3, 8.96, 26.25], [5.9, 8.47, 26.19], [1.84, 7.61, 26.16], [5.69, 6.93, 39.27], [0.39, 6.93, 38.65], [6.51, 8.73, 37.89], [1.15, 8.73, 37.16], [7.23, 6.93, 36.31], [5.72, 8.73, 35.57], [0.38, 8.73, 34.78], [6.46, 6.93, 34.03], [1.1, 6.93, 33.24], [7.21, 8.73, 32.49], [5.67, 6.93, 31.7], [0.34, 6.94, 30.93], [6.46, 8.72, 30.22], [1.06, 8.76, 29.19], [7.21, 6.9, 28.57], [5.72, 5.08, 28.01], [1.88, 8.73, 39.27], [4.2, 8.73, 38.65], [2.7, 10.52, 37.89], [4.96, 10.52, 37.16], [3.42, 8.73, 36.31], [1.91, 10.52, 35.57], [4.19, 10.52, 34.78], [2.65, 8.73, 34.03], [4.92, 8.73, 33.24], [3.39, 10.52, 32.47], [1.86, 8.74, 31.67], [4.14, 8.74, 30.92], [2.61, 10.55, 30.14], [4.88, 10.54, 29.24], [3.34, 8.78, 28.61], [1.95, 6.95, 27.87], [5.69, 10.52, 39.27], [0.39, 10.52, 38.65], [6.51, 1.54, 37.89], [1.15, 1.54, 37.16], [7.23, 10.52, 36.31], [5.72, 1.54, 35.57], [0.38, 1.54, 34.78], [6.46, 10.52, 34.03], [1.1, 10.52, 33.24], [7.2, 1.54, 32.46], [5.67, 10.53, 31.68], [0.33, 10.53, 30.92], [6.41, 1.53, 30.14], [1.06, 1.58, 29.34], [7.15, 10.52, 28.55], [5.69, 8.58, 28.06], [1.88, 1.54, 39.27], [4.2, 1.54, 38.65], [2.7, 3.33, 37.89], [4.96, 3.33, 37.16], [3.42, 1.54, 36.31], [1.91, 3.34, 35.57], [4.19, 3.33, 34.78], [2.65, 1.54, 34.03], [4.92, 1.54, 33.24], [3.39, 3.33, 32.47], [1.86, 1.54, 31.7], [4.14, 1.52, 30.92], [2.62, 3.33, 30.17], [4.88, 3.32, 29.25], [3.39, 1.56, 28.51], [1.75, 0.01, 27.88], [5.69, 3.33, 39.27], [0.39, 3.33, 38.65], [6.51, 5.13, 37.89], [1.15, 5.13, 37.16], [7.23, 3.33, 36.31], [5.72, 5.13, 35.57], [0.38, 5.13, 34.78], [6.46, 3.33, 34.03], [1.1, 3.33, 33.24], [7.2, 5.13, 32.47], [5.67, 3.32, 31.68], [0.31, 3.33, 30.94], [6.43, 5.12, 30.17], [1.06, 5.11, 29.26], [7.16, 3.29, 28.52], [5.72, 1.49, 27.76], [1.88, 5.13, 39.27], [4.2, 5.13, 38.65], [2.7, 6.93, 37.89], [4.96, 6.93, 37.16], [3.42, 5.13, 36.31], [1.91, 6.93, 35.57], [4.19, 6.93, 34.78], [2.65, 5.13, 34.03], [4.92, 5.13, 33.24], [3.39, 6.94, 32.47], [1.86, 5.13, 31.69], [4.13, 5.12, 30.94], [2.6, 6.93, 30.17], [4.85, 6.89, 29.31], [3.36, 5.12, 28.56], [1.9, 3.36, 27.99]], "relaxed_positions_A": [[5.93, 8.13, 6.81], [1.7, 8.14, 6.81], [3.81, 9.62, 7.04], [7.62, 9.26, 7.13], [1.49, 0.01, 7.36], [6.13, 0.01, 7.36], [1.93, 6.74, 8.81], [5.7, 6.74, 8.81], [1.81, 1.2, 8.98], [5.82, 1.2, 8.98], [3.81, 8.34, 8.85], [0.0, 5.55, 8.96], [0.0, 2.13, 8.9], [3.81, 0.68, 8.68], [0.0, 8.57, 8.97], [3.81, 5.23, 8.89], [1.6, 10.75, 10.5], [2.25, 2.71, 10.35], [5.37, 2.71, 10.35], [6.03, 10.75, 10.5], [7.62, 4.05, 10.65], [3.81, 9.31, 10.89], [7.62, 9.36, 10.88], [3.81, 4.12, 10.66], [6.03, 8.11, 11.14], [5.38, 5.39, 11.17], [2.24, 5.39, 11.16], [1.6, 8.11, 11.14], [5.72, 1.35, 12.7], [1.91, 1.35, 12.7], [5.72, 6.74, 12.7], [1.91, 6.74, 12.7], [0.0, 2.7, 12.7], [3.81, 0.0, 12.7], [3.81, 7.63, 12.7], [0.0, 5.85, 12.7], [3.81, 3.16, 12.7], [0.0, 10.32, 12.7], [5.39, 5.39, 14.28], [6.05, 8.09, 14.28], [1.58, 8.09, 14.28], [2.23, 5.39, 14.28], [3.81, 9.44, 14.6], [0.0, 4.04, 14.6], [3.81, 4.04, 14.6], [0.0, 9.44, 14.6], [2.23, 2.7, 14.93], [1.58, 0.0, 14.93], [6.05, 0.0, 14.93], [5.39, 2.7, 14.93], [1.91, 6.74, 16.51], [5.72, 6.74, 16.51], [1.91, 1.35, 16.51], [5.72, 1.35, 16.51], [3.81, 8.09, 16.51], [0.0, 5.39, 16.51], [0.0, 2.23, 16.51], [3.81, 0.46, 16.51], [0.0, 8.55, 16.51], [3.81, 4.93, 16.51], [1.58, 0.0, 18.09], [2.23, 2.7, 18.09], [5.39, 2.7, 18.09], [6.05, 0.0, 18.09], [0.0, 4.04, 18.42], [3.81, 9.44, 18.42], [0.0, 9.44, 18.42], [3.81, 4.04, 18.42], [6.05, 8.09, 18.74], [5.39, 5.39, 18.74], [2.23, 5.39, 18.74], [1.58, 8.09, 18.74], [5.72, 1.35, 20.32], [1.91, 1.35, 20.32], [5.72, 6.74, 20.32], [1.91, 6.74, 20.32], [0.0, 2.7, 20.32], [3.81, 0.0, 20.32], [3.81, 7.63, 20.32], [0.0, 5.85, 20.32], [3.81, 3.16, 20.32], [0.0, 10.32, 20.32], [5.4, 5.38, 21.85], [6.04, 8.08, 21.94], [1.58, 8.09, 21.89], [2.22, 5.34, 21.84], [3.81, 9.38, 22.21], [7.61, 4.07, 22.33], [3.82, 4.12, 22.32], [7.62, 9.36, 22.26], [2.27, 2.7, 22.74], [1.56, 10.78, 22.55], [6.04, 10.76, 22.61], [5.39, 2.74, 22.61], [1.98, 6.65, 24.0], [5.69, 6.75, 24.16], [1.81, 1.23, 24.06], [5.75, 1.36, 24.01], [3.82, 8.25, 24.14], [7.59, 5.53, 24.02], [-0.0, 2.1, 24.1], [3.77, 0.57, 24.07], [0.1, 8.64, 24.17], [3.86, 5.17, 24.06], [1.52, 10.66, 25.88], [5.68, 0.87, 26.0], [3.91, 9.84, 25.97], [0.28, 8.93, 26.26], [5.88, 8.47, 26.17], [1.77, 7.53, 26.16], [5.67, 6.92, 39.3], [0.37, 6.92, 38.68], [6.5, 8.72, 37.92], [1.13, 8.72, 37.19], [7.22, 6.92, 36.34], [5.7, 8.72, 35.6], [0.36, 8.72, 34.82], [6.44, 6.92, 34.06], [1.09, 6.92, 33.28], [7.2, 8.72, 32.52], [5.67, 6.92, 31.71], [0.34, 6.93, 30.95], [6.46, 8.72, 30.23], [1.08, 8.74, 29.23], [7.19, 6.9, 28.61], [5.74, 5.06, 28.03], [1.86, 8.72, 39.3], [4.18, 8.72, 38.68], [2.68, 10.52, 37.92], [4.94, 10.52, 37.19], [3.4, 8.72, 36.34], [1.89, 10.52, 35.6], [4.17, 10.52, 34.82], [2.63, 8.72, 34.06], [4.9, 8.72, 33.28], [3.38, 10.52, 32.48], [1.86, 8.73, 31.69], [4.14, 8.73, 30.93], [2.61, 10.55, 30.13], [4.89, 10.54, 29.27], [3.35, 8.78, 28.63], [2.03, 6.97, 27.89], [5.67, 10.52, 39.3], [0.37, 10.52, 38.68], [6.5, 1.53, 37.92], [1.13, 1.53, 37.19], [7.22, 10.52, 36.34], [5.7, 1.53, 35.6], [0.36, 1.53, 34.82], [6.44, 10.52, 34.06], [1.09, 10.52, 33.28], [7.2, 1.53, 32.48], [5.68, 10.52, 31.7], [0.34, 10.51, 30.95], [6.4, 1.53, 30.15], [1.06, 1.57, 29.37], [7.16, 10.51, 28.59], [5.73, 8.58, 28.05], [1.86, 1.53, 39.3], [4.18, 1.53, 38.68], [2.68, 3.33, 37.92], [4.94, 3.33, 37.19], [3.4, 1.53, 36.34], [1.89, 3.33, 35.6], [4.17, 3.33, 34.82], [2.63, 1.53, 34.06], [4.9, 1.53, 33.28], [3.39, 3.32, 32.49], [1.86, 1.54, 31.72], [4.14, 1.52, 30.93], [2.62, 3.32, 30.15], [4.89, 3.29, 29.27], [3.37, 1.54, 28.51], [1.72, 0.03, 27.84], [5.67, 3.33, 39.3], [0.37, 3.33, 38.68], [6.5, 5.12, 37.92], [1.13, 5.12, 37.19], [7.22, 3.33, 36.34], [5.7, 5.13, 35.6], [0.36, 5.12, 34.82], [6.44, 3.33, 34.06], [1.09, 3.33, 33.28], [7.2, 5.12, 32.49], [5.67, 3.32, 31.7], [0.31, 3.35, 30.95], [6.43, 5.12, 30.17], [1.06, 5.11, 29.27], [7.16, 3.27, 28.52], [5.79, 1.43, 27.74], [1.86, 5.12, 39.3], [4.18, 5.12, 38.68], [2.68, 6.92, 37.92], [4.94, 6.92, 37.19], [3.4, 5.12, 36.34], [1.89, 6.92, 35.6], [4.17, 6.92, 34.82], [2.63, 5.12, 34.06], [4.9, 5.12, 33.28], [3.39, 6.92, 32.5], [1.86, 5.12, 31.71], [4.14, 5.11, 30.95], [2.6, 6.91, 30.2], [4.83, 6.89, 29.31], [3.36, 5.11, 28.56], [1.92, 3.35, 27.98]], "largest_force_eV_per_A": 0.044}, "notes_on_the_results": {"warnings": ["La₂Zr₂O₇'s bare levels, and so the dipole, are those of its partly filled plane, and may be far from a real surface's. So may the line-up, where the crystals hardly bond.", "The crystals have begun to react or mix, and the values include that. These atoms have lost at least half of their shortest bonds to their own crystal, and are bonded to the other: 1 O of La₂Zr₂O₇ (from Zr to V)."]}, "run_times": ["structure search with the learned potential PET-MAD and D3 (206 atoms): 427 s on 16 vCPUs (AMD EPYC).", "r²SCAN+rVV10 potentials and edges of a bulk crystal in our DFT code (22 atoms): 9 s on 16 vCPUs (AMD EPYC).", "HSE06 band edges of a bulk crystal in our DFT code (22 atoms): 13 s on 60 vCPUs (AMD EPYC).", "r²SCAN+rVV10 relaxation of a slab in our DFT code, 7 runs (96 to 206 atoms): 129 to 2,554 s each on 16 vCPUs (Intel Xeon).", "r²SCAN+rVV10 single point of a slab in our DFT code, 3 runs (206 atoms): 535 to 750 s each on 60 vCPUs (Intel Xeon).", "r²SCAN+rVV10 single point of a slab in our DFT code, 4 runs (96 to 110 atoms): 118 to 227 s each on 16 vCPUs (Intel Xeon)."]}